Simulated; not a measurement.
{"series": "Reactions of NbBr5 in the gas: exchange at Nb–Br", "what_changes": "the other molecule", "about": "These values are gathered from the members' own records, and the series may have further members that aren't given here. A pair of members is compared in the methods that have both. The methods disagree on it if two put it in opposite orders, each by more than any stated margin, and it's otherwise too close to tell if one is within that margin. Signs are counted likewise. A percentage is null where the mean size is within the margin. Agreement between methods doesn't show that they're right.", "quantities": [{"quantity": "the reaction's enthalpy at 298 K, in kJ/mol", "methods_and_checks": ["Single points in def2-TZVPD in PySCF, on ωB97X-D3(BJ) structures (or in a few cases ωB97X-V's) that the learned potential OrbMol-v2 proposed, with harmonic thermal terms. Each is one reaction of free molecules in the gas, which was listed by rule, and the pair may react faster in another way. Against measurements on small molecules, ωB97M-V missed three of our five marks. Its reaction enthalpies are off by 7 kJ/mol on average (8%) in 27 cases with no transition metal, which passed, and by 20 (24%) in 14 with one, which missed. Its 16 rates of abstraction are off threefold on average, which passed. Its 12 other rates are off twentyfold, and their changes between like cases by 106%, which missed. The worst are its only two of transition metals: Ti(NMe2)4 with NH3 is ten million times too slow, for no known reason, and Fe(CO)4 with H2, which changes spin, 20,000 times too fast. Its 20 activation energies are off by 7 kJ/mol (42%), which missed. In that order CCSD(T), which lacks that Ti case, is off by 6%, 16%, elevenfold, eightfold and 21%. Four more cases have no calculated rate. Nearly all the rates are of silanes and germanes, and none is of Mo, W, Ru, Rh or Ir, nor of an exchange between centres, a silylation, an addition to an oxo or a transfer of O."], "members": [{"member": "NbBr5 + (CH3)2NNH2 → Nb(CH3N(CH3)NH)Br4 + HBr", "note": "Its own record has doubts.", "ωB97M-V": -49.8, "PW6B95-D3(BJ)": -34.1, "PBE0-D3(BJ)": -35.1, "r²SCAN-D4": -27.6}, {"member": "NbBr5 + (CH3)3CNH2 → Nb((CH3)3CNH)Br4 + HBr", "ωB97M-V": -0.5, "PW6B95-D3(BJ)": 12.3, "PBE0-D3(BJ)": 10.0, "r²SCAN-D4": 14.9}, {"member": "NbBr5 + Al(C2H5)3 → Nb(C2H5)Br4 + Al(C2H5)2Br", "note": "Its own record has doubts.", "ωB97M-V": -75.9, "PW6B95-D3(BJ)": -64.9, "PBE0-D3(BJ)": -65.7, "r²SCAN-D4": -61.3}, {"member": "NbBr5 + Al(CH3)2Cl → NbBr4Cl + Al(CH3)2Br", "ωB97M-V": -0.6, "PW6B95-D3(BJ)": 2.9, "PBE0-D3(BJ)": 1.2, "r²SCAN-D4": 0.4}, {"member": "NbBr5 + Al(CH3)3 → Nb(CH3)Br4 + Al(CH3)2Br", "note": "Its own record has doubts.", "ωB97M-V": -56.2, "PW6B95-D3(BJ)": -43.5, "PBE0-D3(BJ)": -45.9, "r²SCAN-D4": -42.6}, {"member": "NbBr5 + Al(N(CH3)2)3 → Nb(N(CH3)2)Br4 + Al(N(CH3)2)2Br", "note": "Its own record has doubts.", "ωB97M-V": -95.2, "PW6B95-D3(BJ)": -83.2, "PBE0-D3(BJ)": -88.8, "r²SCAN-D4": -83.4}, {"member": "NbBr5 + AlCl3 → NbBr4Cl + AlBrCl2", "ωB97M-V": -0.1, "PW6B95-D3(BJ)": 2.9, "PBE0-D3(BJ)": 1.6, "r²SCAN-D4": 0.9}, {"member": "NbBr5 + AlH(CH3)2 → NbHBr4 + Al(CH3)2Br", "ωB97M-V": -85.6, "PW6B95-D3(BJ)": -68.9, "PBE0-D3(BJ)": -74.1, "r²SCAN-D4": -68.8}, {"member": "NbBr5 + AlH3 → NbHBr4 + AlH2Br", "note": "Its own record has doubts.", "ωB97M-V": -75.7, "PW6B95-D3(BJ)": -59.5, "PBE0-D3(BJ)": -64.2, "r²SCAN-D4": -59.5}, {"member": "NbBr5 + AlI3 → NbBr4I + AlBrI2", "ωB97M-V": -1.7, "PW6B95-D3(BJ)": -3.6, "PBE0-D3(BJ)": -1.7, "r²SCAN-D4": -1.0}, {"member": "NbBr5 + BCl3 → NbBr4Cl + BBrCl2", "ωB97M-V": 10.5, "PW6B95-D3(BJ)": 13.6, "PBE0-D3(BJ)": 12.5, "r²SCAN-D4": 10.5}, {"member": "NbBr5 + BH3 → NbHBr4 + BH2Br", "ωB97M-V": -2.4, "PW6B95-D3(BJ)": 11.4, "PBE0-D3(BJ)": 5.3, "r²SCAN-D4": 12.5}, {"member": "NbBr5 + CH3CH(CH3)OH → Nb(CH3CH(CH3)O)Br4 + HBr", "note": "Its own record has doubts.", "ωB97M-V": -55.0, "PW6B95-D3(BJ)": -40.3, "PBE0-D3(BJ)": -41.1, "r²SCAN-D4": -46.5}, {"member": "NbBr5 + CH3OH → Nb(CH3O)Br4 + HBr", "ωB97M-V": -47.8, "PW6B95-D3(BJ)": -33.4, "PBE0-D3(BJ)": -33.5, "r²SCAN-D4": -41.3}, {"member": "NbBr5 + H2O2 → Nb(OOH)Br4 + HBr", "ωB97M-V": -32.3, "PW6B95-D3(BJ)": -20.0, "PBE0-D3(BJ)": -17.4, "r²SCAN-D4": -35.0}, {"member": "NbBr5 + HCOOH → Nb(HCOO)Br4 + HBr", "ωB97M-V": -16.4, "PW6B95-D3(BJ)": -5.0, "PBE0-D3(BJ)": 0.8, "r²SCAN-D4": -13.7}, {"member": "NbBr5 + HCl → NbBr4Cl + HBr", "ωB97M-V": -1.9, "PW6B95-D3(BJ)": 1.9, "PBE0-D3(BJ)": 1.7, "r²SCAN-D4": -1.5}, {"member": "NbBr5 + HI → NbBr4I + HBr", "ωB97M-V": 9.2, "PW6B95-D3(BJ)": 4.5, "PBE0-D3(BJ)": 5.0, "r²SCAN-D4": 9.1}, {"member": "NbBr5 + HN(CH3)2 → Nb(N(CH3)2)Br4 + HBr", "ωB97M-V": -15.4, "PW6B95-D3(BJ)": -1.6, "PBE0-D3(BJ)": -4.3, "r²SCAN-D4": -2.8}, {"member": "NbBr5 + N2H4 → Nb(NH2NH)Br4 + HBr", "note": "Its own record has doubts.", "ωB97M-V": -51.1, "PW6B95-D3(BJ)": -37.2, "PBE0-D3(BJ)": -38.6, "r²SCAN-D4": -36.3}, {"member": "NbBr5 + Si2Cl6 → Nb(SiCl3)Br4 + SiBrCl3", "note": "Its own record has doubts.", "ωB97M-V": -1.6, "PW6B95-D3(BJ)": 5.7, "PBE0-D3(BJ)": 13.7, "r²SCAN-D4": 24.4}, {"member": "NbBr5 + Si2H6 → Nb(SiH3)Br4 + SiH3Br", "ωB97M-V": -11.3, "PW6B95-D3(BJ)": 5.2, "PBE0-D3(BJ)": 6.8, "r²SCAN-D4": 19.7}, {"member": "NbBr5 + Si2H6 → NbHBr4 + SiH3SiH2Br", "ωB97M-V": 0.8, "PW6B95-D3(BJ)": 17.6, "PBE0-D3(BJ)": 12.2, "r²SCAN-D4": 21.1}, {"member": "NbBr5 + SiCl4 → NbBr4Cl + SiBrCl3", "ωB97M-V": 5.8, "PW6B95-D3(BJ)": 8.4, "PBE0-D3(BJ)": 7.1, "r²SCAN-D4": 6.5}, {"member": "NbBr5 + SiH(CH3)3 → NbHBr4 + SiBr(CH3)3", "ωB97M-V": -26.4, "PW6B95-D3(BJ)": -7.3, "PBE0-D3(BJ)": -14.1, "r²SCAN-D4": -6.1}, {"member": "NbBr5 + SiH2Cl2 → Nb(SiHCl2)Br4 + HBr", "note": "Its own record has doubts.", "ωB97M-V": 75.5, "PW6B95-D3(BJ)": 78.5, "PBE0-D3(BJ)": 79.1, "r²SCAN-D4": 98.0}, {"member": "NbBr5 + SiH2Cl2 → NbBr4Cl + SiH2BrCl", "ωB97M-V": 3.9, "PW6B95-D3(BJ)": 6.8, "PBE0-D3(BJ)": 5.3, "r²SCAN-D4": 4.3}, {"member": "NbBr5 + SiH2Cl2 → NbHBr4 + SiHBrCl2", "ωB97M-V": -2.1, "PW6B95-D3(BJ)": 15.2, "PBE0-D3(BJ)": 9.4, "r²SCAN-D4": 16.5}, {"member": "NbBr5 + SiH2I2 → NbBr4I + SiH2BrI", "ωB97M-V": -2.0, "PW6B95-D3(BJ)": -4.2, "PBE0-D3(BJ)": -2.1, "r²SCAN-D4": -0.6}, {"member": "NbBr5 + SiH3N(CH3)2 → Nb(N(CH3)2)Br4 + SiH3Br", "ωB97M-V": -51.7, "PW6B95-D3(BJ)": -41.0, "PBE0-D3(BJ)": -45.2, "r²SCAN-D4": -41.8}, {"member": "NbBr5 + SiH4 → Nb(SiH3)Br4 + HBr", "ωB97M-V": 78.1, "PW6B95-D3(BJ)": 89.4, "PBE0-D3(BJ)": 83.5, "r²SCAN-D4": 101.9}, {"member": "NbBr5 + SiHCl3 → Nb(SiCl3)Br4 + HBr", "note": "Its own record has doubts.", "ωB97M-V": 85.8, "PW6B95-D3(BJ)": 86.3, "PBE0-D3(BJ)": 87.3, "r²SCAN-D4": 105.8}, {"member": "NbBr5 + TiCl4 → NbBr4Cl + TiBrCl3", "ωB97M-V": -0.6, "PW6B95-D3(BJ)": 0.6, "PBE0-D3(BJ)": 0.4, "r²SCAN-D4": -1.4}, {"member": "NbBr5 + Zn(C2H5)2 → Nb(C2H5)Br4 + Zn(C2H5)Br", "ωB97M-V": -77.3, "PW6B95-D3(BJ)": -66.6, "PBE0-D3(BJ)": -67.2, "r²SCAN-D4": -60.3}], "agreement": {"margin": 4.0, "all methods": {"on_each_member's_sign": {"agree": 19, "disagree": 1, "too_close_to_tell": 14}, "on_each_pair's_order": {"agree": 421, "disagree": 38, "too_close_to_tell": 102}}, "PW6B95-D3(BJ) against ωB97M-V": {"on_each_member's_sign": {"agree": 20, "disagree": 1, "too_close_to_tell": 13}, "on_each_pair's_order": {"agree": 440, "disagree": 12, "too_close_to_tell": 109}, "mean_difference": 9.29, "mean_absolute_difference_as_percent_of_the_mean_size": 30.1, "mean_absolute_difference_in_changes_between_members_as_percent_of_their_mean_size": 15.9}, "PBE0-D3(BJ) against ωB97M-V": {"on_each_member's_sign": {"agree": 20, "disagree": 1, "too_close_to_tell": 13}, "on_each_pair's_order": {"agree": 441, "disagree": 15, "too_close_to_tell": 105}, "mean_difference": 7.97, "mean_absolute_difference_as_percent_of_the_mean_size": 25.3, "mean_absolute_difference_in_changes_between_members_as_percent_of_their_mean_size": 14.3}, "r²SCAN-D4 against ωB97M-V": {"on_each_member's_sign": {"agree": 20, "disagree": 1, "too_close_to_tell": 13}, "on_each_pair's_order": {"agree": 439, "disagree": 31, "too_close_to_tell": 91}, "mean_difference": 11.2, "mean_absolute_difference_as_percent_of_the_mean_size": 35.2, "mean_absolute_difference_in_changes_between_members_as_percent_of_their_mean_size": 22.8}}}, {"quantity": "the enthalpy of the fastest path's highest saddle over the free reactants at 298 K, in kJ/mol", "methods_and_checks": ["Single points in def2-TZVPD in PySCF, on ωB97X-D3(BJ) structures (or in a few cases ωB97X-V's) that the learned potential OrbMol-v2 proposed, with harmonic thermal terms. Each is one reaction of free molecules in the gas, which was listed by rule, and the pair may react faster in another way. Against measurements on small molecules, ωB97M-V missed three of our five marks. Its reaction enthalpies are off by 7 kJ/mol on average (8%) in 27 cases with no transition metal, which passed, and by 20 (24%) in 14 with one, which missed. Its 16 rates of abstraction are off threefold on average, which passed. Its 12 other rates are off twentyfold, and their changes between like cases by 106%, which missed. The worst are its only two of transition metals: Ti(NMe2)4 with NH3 is ten million times too slow, for no known reason, and Fe(CO)4 with H2, which changes spin, 20,000 times too fast. Its 20 activation energies are off by 7 kJ/mol (42%), which missed. In that order CCSD(T), which lacks that Ti case, is off by 6%, 16%, elevenfold, eightfold and 21%. Four more cases have no calculated rate. Nearly all the rates are of silanes and germanes, and none is of Mo, W, Ru, Rh or Ir, nor of an exchange between centres, a silylation, an addition to an oxo or a transfer of O."], "members": [{"member": "NbBr5 + (CH3)2NNH2 → Nb(CH3N(CH3)NH)Br4 + HBr", "note": "Its own record has doubts.", "ωB97M-V": -18.8, "PW6B95-D3(BJ)": -16.5, "PBE0-D3(BJ)": -21.2, "r²SCAN-D4": -18.2}, {"member": "NbBr5 + (CH3)3CNH2 → Nb((CH3)3CNH)Br4 + HBr", "ωB97M-V": 32.7, "PW6B95-D3(BJ)": 33.8, "PBE0-D3(BJ)": 29.1, "r²SCAN-D4": 31.8}, {"member": "NbBr5 + Al(C2H5)3 → Nb(C2H5)Br4 + Al(C2H5)2Br", "note": "Its own record has doubts.", "ωB97M-V": -75.6, "PW6B95-D3(BJ)": -79.9, "PBE0-D3(BJ)": -67.2, "r²SCAN-D4": -51.4}, {"member": "NbBr5 + Al(CH3)3 → Nb(CH3)Br4 + Al(CH3)2Br", "note": "Its own record has doubts.", "ωB97M-V": -67.4, "PW6B95-D3(BJ)": -63.8, "PBE0-D3(BJ)": -56.5, "r²SCAN-D4": -44.1}, {"member": "NbBr5 + Al(N(CH3)2)3 → Nb(N(CH3)2)Br4 + Al(N(CH3)2)2Br", "note": "Its own record has doubts.", "ωB97M-V": -107.1, "PW6B95-D3(BJ)": -115.9, "PBE0-D3(BJ)": -104.7, "r²SCAN-D4": -89.2}, {"member": "NbBr5 + AlH3 → NbHBr4 + AlH2Br", "note": "Its own record has doubts.", "ωB97M-V": -112.4, "PW6B95-D3(BJ)": -116.7, "PBE0-D3(BJ)": -115.1, "r²SCAN-D4": -103.9}, {"member": "NbBr5 + BCl3 → NbBr4Cl + BBrCl2", "ωB97M-V": 12.3, "PW6B95-D3(BJ)": 10.9, "PBE0-D3(BJ)": 11.2, "r²SCAN-D4": 18.6}, {"member": "NbBr5 + CH3CH(CH3)OH → Nb(CH3CH(CH3)O)Br4 + HBr", "note": "Its own record has doubts.", "ωB97M-V": -12.0, "PW6B95-D3(BJ)": -7.3, "PBE0-D3(BJ)": -11.5, "r²SCAN-D4": -19.0}, {"member": "NbBr5 + HCOOH → Nb(HCOO)Br4 + HBr", "ωB97M-V": -2.9, "PW6B95-D3(BJ)": 6.3, "PBE0-D3(BJ)": 10.5, "r²SCAN-D4": 6.1}, {"member": "NbBr5 + HCl → NbBr4Cl + HBr", "ωB97M-V": 21.1, "PW6B95-D3(BJ)": 15.5, "PBE0-D3(BJ)": 9.6, "r²SCAN-D4": 7.1}, {"member": "NbBr5 + HI → NbBr4I + HBr", "ωB97M-V": 26.8, "PW6B95-D3(BJ)": 12.1, "PBE0-D3(BJ)": 7.7, "r²SCAN-D4": 13.5}, {"member": "NbBr5 + N2H4 → Nb(NH2NH)Br4 + HBr", "note": "Its own record has doubts.", "ωB97M-V": -40.9, "PW6B95-D3(BJ)": -37.0, "PBE0-D3(BJ)": -43.6, "r²SCAN-D4": -41.5}, {"member": "NbBr5 + Si2Cl6 → Nb(SiCl3)Br4 + SiBrCl3", "note": "Its own record has doubts.", "ωB97M-V": 171.9, "PW6B95-D3(BJ)": 148.1, "PBE0-D3(BJ)": 161.7, "r²SCAN-D4": 179.2}, {"member": "NbBr5 + Si2H6 → NbHBr4 + SiH3SiH2Br", "ωB97M-V": 56.9, "PW6B95-D3(BJ)": 51.4, "PBE0-D3(BJ)": 50.6, "r²SCAN-D4": 65.7}, {"member": "NbBr5 + SiCl4 → NbBr4Cl + SiBrCl3", "ωB97M-V": 94.2, "PW6B95-D3(BJ)": 83.5, "PBE0-D3(BJ)": 86.7, "r²SCAN-D4": 98.9}, {"member": "NbBr5 + SiH(CH3)3 → NbHBr4 + SiBr(CH3)3", "ωB97M-V": 31.0, "PW6B95-D3(BJ)": 30.9, "PBE0-D3(BJ)": 28.1, "r²SCAN-D4": 43.1}, {"member": "NbBr5 + SiH2Cl2 → Nb(SiHCl2)Br4 + HBr", "note": "Its own record has doubts.", "ωB97M-V": 119.2, "PW6B95-D3(BJ)": 109.0, "PBE0-D3(BJ)": 101.6, "r²SCAN-D4": 117.4}, {"member": "NbBr5 + SiH2Cl2 → NbBr4Cl + SiH2BrCl", "ωB97M-V": 68.1, "PW6B95-D3(BJ)": 59.2, "PBE0-D3(BJ)": 62.1, "r²SCAN-D4": 71.9}, {"member": "NbBr5 + SiH2Cl2 → NbHBr4 + SiHBrCl2", "ωB97M-V": 59.9, "PW6B95-D3(BJ)": 50.5, "PBE0-D3(BJ)": 49.4, "r²SCAN-D4": 61.7}, {"member": "NbBr5 + SiH2I2 → NbBr4I + SiH2BrI", "ωB97M-V": 64.7, "PW6B95-D3(BJ)": 47.1, "PBE0-D3(BJ)": 52.9, "r²SCAN-D4": 70.8}, {"member": "NbBr5 + SiH3N(CH3)2 → Nb(N(CH3)2)Br4 + SiH3Br", "ωB97M-V": 21.3, "PW6B95-D3(BJ)": 15.5, "PBE0-D3(BJ)": 22.6, "r²SCAN-D4": 34.5}, {"member": "NbBr5 + SiH4 → Nb(SiH3)Br4 + HBr", "ωB97M-V": 107.1, "PW6B95-D3(BJ)": 101.8, "PBE0-D3(BJ)": 93.6, "r²SCAN-D4": 109.2}, {"member": "NbBr5 + SiHCl3 → Nb(SiCl3)Br4 + HBr", "note": "Its own record has doubts.", "ωB97M-V": 120.9, "PW6B95-D3(BJ)": 103.3, "PBE0-D3(BJ)": 100.6, "r²SCAN-D4": 116.6}], "agreement": {"margin": 4.0, "all methods": {"on_each_member's_sign": {"agree": 22, "disagree": 0, "too_close_to_tell": 1}, "on_each_pair's_order": {"agree": 234, "disagree": 4, "too_close_to_tell": 15}}, "PW6B95-D3(BJ) against ωB97M-V": {"on_each_member's_sign": {"agree": 22, "disagree": 0, "too_close_to_tell": 1}, "on_each_pair's_order": {"agree": 241, "disagree": 1, "too_close_to_tell": 11}, "mean_difference": -5.62, "mean_absolute_difference_as_percent_of_the_mean_size": 12.4, "mean_absolute_difference_in_changes_between_members_as_percent_of_their_mean_size": 10.9}, "PBE0-D3(BJ) against ωB97M-V": {"on_each_member's_sign": {"agree": 22, "disagree": 0, "too_close_to_tell": 1}, "on_each_pair's_order": {"agree": 239, "disagree": 1, "too_close_to_tell": 13}, "mean_difference": -4.9, "mean_absolute_difference_as_percent_of_the_mean_size": 12.9, "mean_absolute_difference_in_changes_between_members_as_percent_of_their_mean_size": 12.0}, "r²SCAN-D4 against ωB97M-V": {"on_each_member's_sign": {"agree": 22, "disagree": 0, "too_close_to_tell": 1}, "on_each_pair's_order": {"agree": 241, "disagree": 3, "too_close_to_tell": 9}, "mean_difference": 4.69, "mean_absolute_difference_as_percent_of_the_mean_size": 13.3, "mean_absolute_difference_in_changes_between_members_as_percent_of_their_mean_size": 13.1}}}]}